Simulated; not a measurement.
{"material": "P2₁2₁2₁ Ag₂GeO₃(001) on Aea2 Si₂CN₄(100)", "family": "junctions of semiconductors and insulators", "design": {"substrate": "Si2CN4", "film": "Ag2GeO3", "fit": 1}, "method": "One abrupt interface between two stoichiometric slabs in vacuum, at 0 K, with the film strained to the substrate. Indices are on the axes of each space group's standard setting. Each crystal was relaxed beforehand in r²SCAN+rVV10 in VASP. The learned potential PET-MAD ranked its faces and endings, and with D3 chose the arrangement, and but for magnetic metals and some other magnets set the film's thinning and inner displacements and each slab's far face, which DFT holds as they are. r²SCAN+rVV10 in our DFT code (PAW, 480 eV, dipole correction) relaxed up to 6 Å on each side of the interface, and the same atoms of each slab alone, for up to three pairs of endings. The values are those of the pair with the highest work of separation less the cost of its two cuts, which is the potential's less what the bare slabs gain in DFT. Band edges are those of the unstrained bulk crystals in HSE06, plus any spin–orbit shift from r²SCAN in VASP, lined up by the atoms' potentials in each slab's middle, and followed to the interface along any field there.", "check_against_measurements": {"summary": "The valence offsets were compared with published measurements on 103 pairs, whatever face was measured, and the conduction offsets on 40, many of them derived from measured gaps. They were 0.91 and 0.93 eV off (root mean square). Half of the valence offsets were within 0.38 eV, but 19 missed by over 1 eV, and the worst by 3.9 eV. Sorted afterwards, those with a face that is said to be made neutral by a partly filled plane, or with a warning of a field, did no better than predicting no change, and those with a gap of over 6 eV were about 1.2 eV off. The work and the dipole are unchecked. About a fifth of the library was added after this comparison: most of its magnets, ordered alloys and semimetals, every crystal of over 24 atoms, and those with Pr, Nd or a noble gas.", "properties": {"valence offset": {"bar": "missed, with a mean error in a change of 0.92 eV, against a bar of 0.35 and 1.76 for predicting no change", "least_change_taken_as_resolved": "0.95 eV"}, "conduction offset": {"bar": "missed, with a mean error in a change of 0.70 eV, against a bar of 0.35 and 1.42 for predicting no change", "least_change_taken_as_resolved": "0.95 eV"}}}, "known_limit": "Our DFT code often warns that a k-mesh, which is shifted off Γ, lacks the crystal's symmetry. For 107 bulk crystals with that warning, the HSE06 gaps were within 0.1 eV of VASP's. Its effect on the slabs is untested.", "warnings": ["Nothing tests how far the two crystals would react in time, or whether this interface could be grown. Other faces, endings or oxygen contents can give very different values."], "caution": "Some of these results are doubtful; see the notes after them.", "substrate": {"formula": "Si2CN4", "space_group": "Aea2", "lattice_lengths_A": [5.447, 13.937, 4.835], "face": "(100)", "cells_in_the_ending": 1, "outer_planes_before_relaxing": "SiN, CN₂ at 0.7 Å, SiN at 1.3 Å, SiN at 2.8 Å", "on_the_relaxed_bare_face": "each element's outermost atom lies at a depth of 0.0 Å for N, 0.4 Å for C and 0.5 Å for Si", "hse06_gap_eV": 5.77, "r2scan_rvv10_gap_without_spin_orbit_coupling_eV": 4.9, "spin_orbit_coupling_included": false, "bare_ionisation_energy_eV": 7.69, "bare_electron_affinity_eV": 1.92}, "film": {"formula": "Ag2GeO3", "space_group": "P2_12_12_1", "lattice_lengths_A": [4.652, 6.931, 10.489], "face": "(001)", "cells_in_the_ending": 1, "outer_planes_before_relaxing": "AgO, Ag at 1.1 Å, GeO₂ at 1.8 Å, GeO₂ at 2.9 Å", "on_the_relaxed_bare_face": "each element's outermost atom lies at a depth of 0.0 Å for O, 0.5 Å for Ag and 1.6 Å for Ge", "note": "The lattice lengths are the unstrained crystal's, and the bare levels the strained film's.", "hse06_gap_eV": 1.24, "r2scan_rvv10_gap_without_spin_orbit_coupling_eV": 0.4, "spin_orbit_coupling_included": true, "bare_ionisation_energy_eV": 6.26, "bare_electron_affinity_eV": 5.02}, "fit": "2 cells of Ag₂GeO₃(001) on 2 of Si₂CN₄(100), with [100] along [001], in 67.4 Å² and 218 atoms; the film is strained by +3.9% and +0.5% in the plane and −3.3% along its normal", "values": {"valence_offset_eV": 0.22, "conduction_offset_eV": -4.31, "work_of_separation_J_per_m2": 1.82, "shortest_distance_across_A": 1.62, "interface_dipole_eV": -1.21, "alignment": "straddling (type I), with the lower conduction edge in Ag₂GeO₃ and the higher valence edge in Ag₂GeO₃"}, "standard_errors": {}, "definitions": {"valence_offset_eV": "The film's valence edge less the substrate's.", "conduction_offset_eV": "The film's conduction edge less the substrate's.", "work_of_separation_J_per_m2": "The energy to part the interface into two relaxed slabs, with the film still strained.", "shortest_distance_across_A": "The shortest distance between an atom of the substrate and one of the film.", "interface_dipole_eV": "How far joining raises the film's levels against the substrate's, from where a common vacuum level puts them."}, "search": ["the learned potential PET-MAD, with D3's dispersion, relaxed 32 placings, and has a work of separation of 1.86 J/m² for this one", "Si₂CN₄ ends, before relaxing and in one cell of its face, in SiN, CN₂ at 0.7 Å, SiN at 1.3 Å, SiN at 2.8 Å", "Ag₂GeO₃ ends, before relaxing and in one cell of its face, in AgO, Ag at 1.1 Å, GeO₂ at 1.8 Å, GeO₂ at 2.9 Å", "Ag₂GeO₃ is chiral, and the search may have laid it in either hand"], "other_endings": [], "bonding": "shortest distance across 1.62 Å (O–Si, the film's atom first); contacts within 1.17 times their covalent radii and 0.7 Å of both atoms' shortest: O–Si 3.0 per nm² at 1.62–1.63 Å, Ge–N 1.5 per nm² at 1.98 Å, Ag–N 3.0 per nm² at 2.09–2.22 Å", "structure": {"cell_A": [[4.835, 0.0, 0.0], [0.0, 13.937, 0.0], [0.0, 0.0, 57.6]], "symbols": "N Si N C N Si N N Si N C N Si N N Si N C N Si N N Si N C N Si N N Si N C N Si N N Si N C N Si N N Si N C N Si N N Si N C N Si N N Si N C N Si N N Si N C N Si N N Si N C N Si N N Si N C N Si N N Si N C N Si N N Si N C N Si N Ag O Ag Ge O O O O Ge Ag O Ag Ag O Ag Ge O O O O Ge Ag O Ag Ag O Ag Ge O O O O Ge Ag O Ag Ag O Ag Ge O O O O Ge Ag O Ag Ag O Ag Ge O O O O Ge Ag O Ag Ag O Ag Ge O O O O Ge Ag O Ag Ag O Ag Ge O O O O Ge Ag O Ag Ag O Ag Ge O O O O Ge Ag O Ag Ag O Ag Ge O O O O Ge Ag O Ag Ag O Ag Ge O O O O Ge Ag O Ag", "substrate_atoms": 98, "positions_from_the_learned_potential_A": [[4.1, 2.68, 7.2], [2.61, 2.33, 7.7], [1.89, 0.84, 7.63], [2.13, 13.57, 7.66], [4.68, 5.42, 7.69], [4.81, 3.79, 8.22], [1.66, 3.5, 8.5], [4.1, 3.74, 9.84], [2.42, 4.1, 9.95], [2.15, 5.76, 10.14], [4.62, 13.9, 10.44], [4.61, 1.13, 10.72], [0.0, 2.79, 11.06], [1.67, 3.19, 11.22], [4.1, 3.17, 12.57], [2.42, 2.82, 12.73], [2.14, 1.2, 13.11], [2.18, 0.0, 13.25], [4.56, 5.77, 13.39], [0.01, 4.15, 13.78], [1.68, 3.8, 13.93], [4.1, 3.8, 15.3], [2.42, 4.15, 15.45], [2.14, 5.77, 15.84], [4.59, 0.0, 15.98], [4.56, 1.2, 16.12], [0.01, 2.82, 16.5], [1.68, 3.17, 16.66], [4.1, 3.17, 18.02], [2.42, 2.82, 18.17], [2.14, 1.2, 18.56], [2.18, 0.0, 18.7], [4.56, 5.77, 18.84], [0.01, 4.15, 19.23], [1.68, 3.8, 19.38], [4.13, 3.79, 20.72], [2.46, 4.17, 20.87], [2.24, 5.81, 21.21], [4.64, 13.93, 21.39], [4.71, 1.19, 21.49], [0.09, 2.82, 21.9], [1.75, 3.18, 22.06], [4.18, 3.24, 23.39], [2.55, 2.76, 23.55], [2.53, 1.03, 23.7], [2.22, 13.86, 24.05], [0.35, 5.84, 23.9], [0.27, 4.18, 24.51], [1.75, 3.48, 24.81], [1.68, 9.65, 7.2], [0.19, 9.3, 7.7], [4.3, 7.8, 7.63], [4.55, 6.6, 7.66], [2.27, 12.39, 7.69], [2.4, 10.76, 8.22], [4.08, 10.46, 8.5], [1.68, 10.71, 9.84], [0.0, 11.07, 9.95], [4.56, 12.73, 10.14], [2.2, 6.93, 10.44], [2.19, 8.1, 10.72], [2.42, 9.76, 11.06], [4.09, 10.16, 11.22], [1.68, 10.14, 12.57], [0.01, 9.78, 12.73], [4.56, 8.16, 13.11], [4.59, 6.97, 13.25], [2.14, 12.74, 13.39], [2.42, 11.12, 13.78], [4.1, 10.77, 13.93], [1.68, 10.77, 15.3], [0.01, 11.12, 15.45], [4.56, 12.74, 15.84], [2.18, 6.97, 15.98], [2.14, 8.16, 16.12], [2.42, 9.78, 16.5], [4.1, 10.14, 16.66], [1.68, 10.14, 18.02], [0.01, 9.78, 18.17], [4.56, 8.16, 18.56], [4.59, 6.97, 18.7], [2.14, 12.74, 18.84], [2.42, 11.12, 19.23], [4.1, 10.77, 19.38], [1.64, 10.76, 20.75], [4.8, 11.12, 20.93], [4.52, 12.74, 21.31], [2.19, 6.98, 21.43], [2.06, 8.16, 21.67], [2.34, 9.79, 22.0], [4.02, 10.15, 22.16], [1.56, 10.16, 23.51], [4.72, 9.86, 23.72], [4.46, 8.15, 24.13], [0.02, 6.99, 23.99], [1.89, 12.76, 24.41], [2.24, 11.14, 24.77], [3.91, 10.77, 24.95], [4.12, 8.25, 49.75], [2.99, 13.52, 50.4], [1.76, 9.63, 48.97], [2.15, 13.16, 48.97], [0.96, 11.8, 48.97], [1.33, 7.57, 48.28], [3.94, 9.88, 48.19], [3.28, 12.66, 47.64], [4.55, 11.44, 47.73], [4.66, 7.81, 46.84], [0.4, 11.42, 46.11], [1.87, 9.74, 45.94], [1.73, 13.17, 45.46], [3.17, 8.0, 45.33], [3.73, 11.37, 44.42], [4.01, 7.93, 43.8], [0.39, 9.25, 43.8], [4.83, 13.4, 43.54], [2.42, 11.05, 42.78], [2.81, 8.23, 42.52], [1.59, 9.56, 42.52], [1.31, 13.09, 41.91], [0.75, 9.48, 40.99], [4.06, 11.2, 40.91], [4.25, 7.71, 40.34], [2.73, 12.97, 40.26], [2.17, 9.6, 39.35], [1.89, 13.04, 38.73], [0.67, 11.72, 38.74], [1.07, 7.57, 38.47], [3.48, 9.92, 37.71], [3.09, 12.73, 37.45], [4.31, 11.41, 37.45], [4.59, 7.88, 36.83], [0.31, 11.48, 35.92], [1.84, 9.77, 35.84], [1.65, 13.26, 35.27], [3.17, 8.0, 35.19], [3.73, 11.37, 34.28], [4.01, 7.93, 33.66], [0.39, 9.25, 33.66], [4.83, 13.4, 33.4], [2.42, 11.05, 32.64], [2.81, 8.23, 32.37], [1.59, 9.56, 32.38], [1.31, 13.09, 31.76], [0.79, 9.5, 30.81], [4.28, 11.3, 30.48], [4.23, 7.78, 30.39], [2.86, 12.91, 29.94], [2.26, 9.79, 29.16], [2.24, 12.93, 28.27], [0.83, 11.88, 28.25], [2.1, 7.32, 27.57], [3.85, 9.92, 27.7], [3.48, 12.62, 26.98], [4.63, 11.19, 26.76], [0.3, 8.31, 27.75], [1.42, 10.68, 26.1], [3.03, 8.12, 25.8], [4.12, 1.28, 49.75], [2.99, 6.55, 50.4], [1.76, 2.66, 48.97], [2.15, 6.19, 48.97], [0.96, 4.83, 48.97], [1.33, 0.61, 48.28], [3.94, 2.92, 48.19], [3.28, 5.69, 47.64], [4.55, 4.47, 47.73], [4.66, 0.84, 46.84], [0.4, 4.45, 46.11], [1.87, 2.77, 45.94], [1.73, 6.2, 45.46], [3.17, 1.03, 45.33], [3.73, 4.4, 44.42], [4.01, 0.96, 43.8], [0.39, 2.28, 43.8], [4.83, 6.43, 43.54], [2.42, 4.08, 42.78], [2.81, 1.26, 42.52], [1.59, 2.59, 42.52], [1.31, 6.12, 41.91], [0.75, 2.51, 40.99], [4.06, 4.23, 40.91], [4.25, 0.74, 40.34], [2.73, 6.0, 40.26], [2.17, 2.64, 39.35], [1.89, 6.07, 38.73], [0.67, 4.75, 38.74], [1.07, 0.6, 38.47], [3.48, 2.95, 37.71], [3.09, 5.76, 37.45], [4.31, 4.44, 37.45], [4.59, 0.91, 36.83], [0.31, 4.52, 35.92], [1.84, 2.8, 35.84], [1.65, 6.29, 35.27], [3.17, 1.03, 35.19], [3.73, 4.4, 34.28], [4.01, 0.96, 33.66], [0.39, 2.28, 33.66], [4.83, 6.43, 33.4], [2.42, 4.08, 32.64], [2.81, 1.26, 32.37], [1.59, 2.59, 32.38], [1.31, 6.12, 31.76], [0.74, 2.48, 30.86], [4.11, 4.28, 30.86], [4.35, 0.67, 30.22], [2.68, 6.09, 30.18], [2.4, 2.53, 29.37], [2.58, 5.93, 28.45], [1.8, 4.45, 27.88], [1.78, 0.65, 27.94], [4.34, 2.79, 28.28], [4.32, 5.75, 28.21], [0.07, 4.23, 27.53], [4.41, 0.79, 27.16], [4.3, 4.36, 25.91], [1.96, 2.06, 26.35]], "relaxed_positions_A": [[4.1, 2.68, 7.2], [2.61, 2.33, 7.7], [1.89, 0.84, 7.63], [2.13, 13.57, 7.66], [4.68, 5.42, 7.69], [4.81, 3.79, 8.22], [1.66, 3.5, 8.5], [4.1, 3.74, 9.84], [2.42, 4.1, 9.95], [2.15, 5.76, 10.14], [4.62, 13.9, 10.44], [4.61, 1.13, 10.72], [0.0, 2.79, 11.06], [1.67, 3.19, 11.22], [4.1, 3.17, 12.57], [2.42, 2.82, 12.73], [2.14, 1.2, 13.11], [2.18, 0.0, 13.25], [4.56, 5.77, 13.39], [0.01, 4.15, 13.78], [1.68, 3.8, 13.93], [4.1, 3.8, 15.3], [2.42, 4.15, 15.45], [2.14, 5.77, 15.84], [4.59, 0.0, 15.98], [4.56, 1.2, 16.12], [0.01, 2.82, 16.5], [1.68, 3.17, 16.66], [4.1, 3.17, 18.02], [2.42, 2.82, 18.17], [2.14, 1.2, 18.56], [2.18, 0.0, 18.7], [4.56, 5.77, 18.84], [0.01, 4.15, 19.23], [1.68, 3.8, 19.38], [4.12, 3.8, 20.73], [2.46, 4.18, 20.87], [2.24, 5.83, 21.19], [4.64, 13.94, 21.4], [4.71, 1.2, 21.48], [0.07, 2.83, 21.91], [1.74, 3.21, 22.07], [4.17, 3.23, 23.4], [2.53, 2.75, 23.55], [2.51, 1.03, 23.64], [2.22, 13.87, 24.05], [0.37, 5.83, 23.89], [0.26, 4.18, 24.51], [1.73, 3.44, 24.84], [1.68, 9.65, 7.2], [0.19, 9.3, 7.7], [4.3, 7.8, 7.63], [4.55, 6.6, 7.66], [2.27, 12.39, 7.69], [2.4, 10.76, 8.22], [4.08, 10.46, 8.5], [1.68, 10.71, 9.84], [0.0, 11.07, 9.95], [4.56, 12.73, 10.14], [2.2, 6.93, 10.44], [2.19, 8.1, 10.72], [2.42, 9.76, 11.06], [4.09, 10.16, 11.22], [1.68, 10.14, 12.57], [0.01, 9.78, 12.73], [4.56, 8.16, 13.11], [4.59, 6.97, 13.25], [2.14, 12.74, 13.39], [2.42, 11.12, 13.78], [4.1, 10.77, 13.93], [1.68, 10.77, 15.3], [0.01, 11.12, 15.45], [4.56, 12.74, 15.84], [2.18, 6.97, 15.98], [2.14, 8.16, 16.12], [2.42, 9.78, 16.5], [4.1, 10.14, 16.66], [1.68, 10.14, 18.02], [0.01, 9.78, 18.17], [4.56, 8.16, 18.56], [4.59, 6.97, 18.7], [2.14, 12.74, 18.84], [2.42, 11.12, 19.23], [4.1, 10.77, 19.38], [1.65, 10.76, 20.75], [4.8, 11.12, 20.93], [4.51, 12.74, 21.31], [2.17, 7.0, 21.44], [2.04, 8.17, 21.71], [2.35, 9.81, 22.01], [4.03, 10.15, 22.17], [1.58, 10.18, 23.51], [4.74, 9.85, 23.73], [4.5, 8.15, 24.14], [0.04, 6.98, 23.99], [1.89, 12.78, 24.48], [2.26, 11.15, 24.78], [3.93, 10.77, 24.97], [4.13, 8.24, 49.73], [3.0, 13.51, 50.38], [1.77, 9.63, 48.95], [2.16, 13.15, 48.95], [0.97, 11.8, 48.95], [1.34, 7.57, 48.26], [3.95, 9.88, 48.17], [3.29, 12.66, 47.61], [4.56, 11.43, 47.71], [4.67, 7.8, 46.82], [0.41, 11.41, 46.09], [1.88, 9.74, 45.92], [1.74, 13.16, 45.44], [3.18, 8.0, 45.31], [3.74, 11.36, 44.4], [4.02, 7.92, 43.78], [0.4, 9.25, 43.78], [4.84, 13.4, 43.52], [2.43, 11.04, 42.76], [2.82, 8.23, 42.5], [1.6, 9.55, 42.5], [1.32, 13.08, 41.89], [0.76, 9.48, 40.97], [4.07, 11.19, 40.89], [4.26, 7.71, 40.32], [2.74, 12.96, 40.24], [2.18, 9.6, 39.33], [1.9, 13.04, 38.71], [0.68, 11.71, 38.72], [1.08, 7.56, 38.45], [3.49, 9.91, 37.69], [3.1, 12.73, 37.43], [4.32, 11.41, 37.43], [4.6, 7.88, 36.81], [0.32, 11.48, 35.9], [1.85, 9.77, 35.81], [1.66, 13.25, 35.25], [3.18, 8.0, 35.17], [3.74, 11.36, 34.26], [4.02, 7.92, 33.64], [0.4, 9.25, 33.64], [4.84, 13.4, 33.38], [2.43, 11.04, 32.62], [2.82, 8.23, 32.35], [1.6, 9.55, 32.35], [1.32, 13.08, 31.74], [0.81, 9.5, 30.79], [4.29, 11.3, 30.46], [4.24, 7.77, 30.37], [2.85, 12.92, 29.95], [2.28, 9.75, 29.15], [2.22, 12.9, 28.28], [0.83, 11.84, 28.28], [2.11, 7.3, 27.57], [3.86, 9.89, 27.7], [3.48, 12.6, 27.02], [4.64, 11.17, 26.76], [0.3, 8.27, 27.75], [1.45, 10.68, 26.12], [3.03, 8.16, 25.81], [4.13, 1.27, 49.73], [3.0, 6.54, 50.38], [1.77, 2.66, 48.95], [2.16, 6.18, 48.95], [0.97, 4.83, 48.95], [1.34, 0.6, 48.26], [3.95, 2.91, 48.17], [3.29, 5.69, 47.61], [4.56, 4.46, 47.71], [4.67, 0.83, 46.82], [0.41, 4.44, 46.09], [1.88, 2.77, 45.92], [1.74, 6.19, 45.44], [3.18, 1.03, 45.31], [3.74, 4.39, 44.4], [4.02, 0.95, 43.78], [0.4, 2.28, 43.78], [4.84, 6.43, 43.52], [2.43, 4.07, 42.76], [2.82, 1.26, 42.5], [1.6, 2.58, 42.5], [1.32, 6.11, 41.89], [0.76, 2.51, 40.97], [4.07, 4.22, 40.89], [4.26, 0.74, 40.32], [2.74, 5.99, 40.24], [2.18, 2.63, 39.33], [1.9, 6.07, 38.71], [0.68, 4.74, 38.72], [1.08, 0.59, 38.45], [3.49, 2.95, 37.69], [3.1, 5.76, 37.43], [4.32, 4.44, 37.43], [4.6, 0.91, 36.81], [0.32, 4.51, 35.9], [1.85, 2.8, 35.81], [1.66, 6.28, 35.25], [3.18, 1.03, 35.17], [3.74, 4.39, 34.26], [4.02, 0.95, 33.64], [0.4, 2.28, 33.64], [4.84, 6.43, 33.38], [2.43, 4.07, 32.62], [2.82, 1.26, 32.35], [1.6, 2.58, 32.35], [1.32, 6.11, 31.74], [0.75, 2.49, 30.84], [4.12, 4.26, 30.84], [4.36, 0.67, 30.18], [2.69, 6.06, 30.19], [2.4, 2.52, 29.33], [2.58, 5.91, 28.45], [1.81, 4.43, 27.87], [1.75, 0.62, 27.97], [4.36, 2.76, 28.26], [4.33, 5.72, 28.23], [0.07, 4.21, 27.52], [4.37, 0.78, 27.1], [4.29, 4.4, 25.9], [1.9, 2.03, 26.37]], "largest_force_eV_per_A": 0.062}, "notes_on_the_results": {"warnings": ["The joined cell has rearranged, moving an atom of Ag in Ag₂GeO₃ by 2.0 Å, and another search could end elsewhere.", "Alone, the slab of Ag₂GeO₃ has rearranged, moving an atom of O by 1.5 Å. Its bare levels are that slab's, and the work is measured against it."]}, "run_times": ["structure search with the learned potential PET-MAD and D3 (218 atoms): 736 s on 16 vCPUs (AMD EPYC).", "r²SCAN+rVV10 potentials and edges of a bulk crystal in our DFT code, 2 runs (14 to 24 atoms): 5 to 10 s each on 16 vCPUs (AMD EPYC).", "HSE06 band edges of a bulk crystal in our DFT code (14 atoms): 16 s on 16 vCPUs (AMD EPYC).", "HSE06 band edges of a bulk crystal in our DFT code (24 atoms): 21 s on 60 vCPUs (AMD EPYC).", "r²SCAN+rVV10 relaxation of a slab in our DFT code, 3 runs (98 to 218 atoms): 71 to 874 s each on 16 vCPUs (AMD EPYC, Intel Xeon).", "r²SCAN+rVV10 single point of a slab in our DFT code, 3 runs (98 to 218 atoms): 32 to 284 s each on 16 vCPUs (AMD EPYC)."]}